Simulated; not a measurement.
{"property": "segregation of a dopant, solute or vacancy to a planar fault", "host": "GaN", "host_structure": "wurtzite", "fault": "I2 stacking fault on (0 0 0 1)", "guest": "Ti on a site of Ga, at a charge of +1", "series": ["Guests on sites of Ga at the I2 stacking fault on (0 0 0 1) in wurtzite GaN"], "definition": "A segregation energy is that of the cell with the guest at a site, less that with it at the reference, 12.6 Å from the fault's middle. A negative one means that the fault binds the guest. The cell has a uniform background of opposite charge, and no free carriers. The record is for this charge alone, which needn't be the stable one. The fault is polar: in r²SCAN an electron's potential energy steps by −0.191 eV across it, as the height rises towards the cation face. So a positive guest lies 0.191 eV higher anywhere above the fault, until free carriers screen the step. Its energies are shifted to count from the crystal on the other side, with the repeated cell's own field taken out. Every method takes r²SCAN's step, so they agree more than they otherwise would.", "method": "r²SCAN, with plane waves and PAW, in a fixed periodic cell of 240 sites, in which the faults lie 26 Å apart and the guest 11.0 Å from its images. The learned potential PET-MAD, which knows no charge, relaxed 24 starts, with the guest or its neighbours pushed off each site. r²SCAN relaxed every atom, from each ideal site, shaken and without symmetry. The plane waves faded out smoothly about a cutoff of 510 eV, with Gaussian smearing of 0.01 eV, and energies are taken to zero width. The k-mesh was 2×2×1, shifted off Γ. The DFT code's search for lower electronic states ran on each final structure, and included magnetic ones. HSE06 and PBEsol repeated the main sites as single points on r²SCAN's structures, at 480 and 480 eV. The structures were scaled by 1.000 for PBEsol, which brings the pure host to that functional's own volume. There is no spin–orbit coupling, and no vibration or temperature. Neighbours are listed out to 2.37 Å, or to 1.22 times the nearest one's distance if that is more.", "known_errors": "No segregation energy has been checked against a measurement. Wider or longer cells moved ten guests' energies by 0.003 eV (3%) on average, and at most by 0.019. A search with about three times the starts, and harder shakes, changed one of 32 cases drawn at random by over 0.01 eV: an interstitial H, by 0.08. None of those guests had a lone pair.", "segregation_energy_on_the_site_nearest_the_fault's_middle_eV": {"r2SCAN": 0.158, "HSE06": 0.152, "PBEsol": 0.155}, "agreement": "The methods agree on the sign. They span 0.006, or 4% of their mean size.", "lowest_site_near_the_fault": {"height_ang": -4.87, "segregation_energy_eV": {"r2SCAN": 0.006, "HSE06": 0.0, "PBEsol": 0.011}}, "sites": [{"height_ang": 0.32, "segregation_energy_eV": {"r2SCAN": 0.158, "HSE06": 0.152, "PBEsol": 0.155}, "r2SCAN": {"without_the_guest": {"stacking": "cubic", "neighbours_ang": "3 N at 1.947, 1 N at 1.954", "bader_charge_e": 1.66}, "neighbours_ang": "3 N at 1.926, 1 N at 1.931", "move_off_the_site_ang": 0.0, "bader_charge_e": 2.04, "gap_on_a_mesh_that_misses_the_band_edges_eV": 2.77}}, {"height_ang": -2.28, "segregation_energy_eV": {"r2SCAN": 0.042, "HSE06": 0.035, "PBEsol": 0.049}, "r2SCAN": {"without_the_guest": {"stacking": "cubic", "neighbours_ang": "3 N at 1.946, 1 N at 1.954", "bader_charge_e": 1.66}, "neighbours_ang": "3 N at 1.926, 1 N at 1.936", "move_off_the_site_ang": 0.03, "bader_charge_e": 2.05, "gap_on_a_mesh_that_misses_the_band_edges_eV": 2.82}}, {"height_ang": 2.92, "segregation_energy_eV": {"r2SCAN": 0.22}, "r2SCAN": {"without_the_guest": {"stacking": "hexagonal", "neighbours_ang": "3 N at 1.947, 1 N at 1.952", "bader_charge_e": 1.66}, "neighbours_ang": "1 N at 1.922, 3 N at 1.928", "move_off_the_site_ang": 0.0, "bader_charge_e": 2.05, "gap_on_a_mesh_that_misses_the_band_edges_eV": 2.71}}, {"height_ang": -4.87, "segregation_energy_eV": {"r2SCAN": 0.006, "HSE06": 0.0, "PBEsol": 0.011}, "r2SCAN": {"without_the_guest": {"stacking": "hexagonal", "neighbours_ang": "3 N at 1.947, 1 N at 1.952", "bader_charge_e": 1.67}, "neighbours_ang": "4 N at 1.929", "move_off_the_site_ang": 0.03, "bader_charge_e": 2.05, "gap_on_a_mesh_that_misses_the_band_edges_eV": 2.86}}, {"height_ang": 10.69, "segregation_energy_eV": {"r2SCAN": 0.191}, "r2SCAN": {"without_the_guest": {"stacking": "hexagonal", "neighbours_ang": "3 N at 1.946, 1 N at 1.952", "bader_charge_e": 1.67}, "neighbours_ang": "4 N at 1.929", "move_off_the_site_ang": 0.03, "bader_charge_e": 2.05, "gap_on_a_mesh_that_misses_the_band_edges_eV": 2.75}}, {"height_ang": -12.64, "role": "the reference", "stands_at_eV": 0.0, "r2SCAN": {"without_the_guest": {"stacking": "hexagonal", "neighbours_ang": "3 N at 1.946, 1 N at 1.952", "bader_charge_e": 1.67}, "neighbours_ang": "4 N at 1.929", "move_off_the_site_ang": 0.03, "bader_charge_e": 2.05, "gap_on_a_mesh_that_misses_the_band_edges_eV": 2.8}}], "clean_fault_r2SCAN": {"energy_mJ_per_m2": 52.3, "expansion_along_the_normal_ang": 0.009, "volume_for_each_site_ang3": 11.38}, "perfect_crystal_r2SCAN": {"space_group": "P6_3mc (186)", "unstrained_cell_to_which_the_indices_refer": {"a_ang": 3.184, "b_ang": 3.184, "c_ang": 5.184, "alpha": 90.0, "beta": 90.0, "gamma": 120.0}, "bulk_modulus_at_fixed_shape_and_sites_GPa": 197, "unstrained_gap_eV": 2.37}, "structures_r2SCAN": {"about": "The atoms are those nearest the guest, in Å from it, with z along the fault's normal.", "cell_ang": [[9.551, -5.514, 0.0], [0.0, 11.029, 0.0], [-1.592, -0.919, 25.93]], "at_a_height_of_0.32_ang": ["Ti 0.000 0.000 0.000", "N -1.575 -0.909 -0.634", "N 0.000 1.818 -0.634", "N 1.575 -0.909 -0.634", "N 0.000 0.000 1.931", "Ga 1.616 2.773 0.009", "Ga 3.209 0.013 0.009", "Ga -1.593 -2.785 0.009", "Ga 1.593 -2.785 0.009", "Ga -3.209 0.013 0.009", "Ga -1.616 2.773 0.009", "Ga 1.615 0.933 2.615", "Ga 0.000 -1.865 2.615", "Ga -1.615 0.933 2.615", "Ga -1.594 -0.921 -2.633", "Ga 0.000 1.841 -2.633", "Ga 1.595 -0.921 -2.633"], "at_the_reference": ["Ti 0.000 0.000 0.000", "N 0.000 0.000 1.928", "N -1.584 -0.915 -0.611", "N 1.584 -0.915 -0.611", "N 0.000 1.830 -0.611", "Ga -1.602 -0.925 -2.603", "Ga 1.601 -0.925 -2.603", "Ga 0.000 1.849 -2.603", "N 0.000 0.000 -3.198", "Ga 1.616 2.776 0.032", "Ga 3.212 0.012 0.032", "Ga -1.596 -2.787 0.032", "Ga 1.596 -2.787 0.032", "Ga -3.212 0.012 0.032", "Ga -1.616 2.776 0.032", "Ga -1.614 -0.932 2.627", "Ga 1.614 -0.932 2.627", "Ga 0.000 1.864 2.627"]}, "run_times": ["r²SCAN relaxation of the perfect crystal, in the DFT code (4 atoms): 12 s on 8 vCPUs (AMD EPYC).", "r²SCAN relaxation of a fault, with single points of it and of the perfect crystal, in the DFT code, 2 runs (20 to 40 atoms): 42 to 134 s each on 16 vCPUs (AMD EPYC).", "a search of a guest's sites and forms on the learned potential PET-MAD (240 atoms): 105 s on 16 vCPUs (AMD EPYC).", "r²SCAN runs of the wide cell without a guest, in the DFT code, 2 runs (240 atoms): 24 to 125 s each on 16 vCPUs (AMD EPYC).", "r²SCAN relaxation and single point of a guest at one site, in the DFT code, 6 runs (240 atoms): 466 to 1,147 s each on 16 vCPUs (AMD EPYC, Intel Xeon).", "HSE06 single points on r²SCAN's structures, in the DFT code (240 atoms): 4,741 s on 32 vCPUs (AMD EPYC 9755).", "PBEsol search for the perfect crystal's volume, in the DFT code (4 atoms): 4 s on 8 vCPUs (AMD EPYC).", "PBEsol single points on r²SCAN's structures, in the DFT code, 4 runs (240 atoms): 218 to 331 s each on 16 vCPUs (Intel Xeon, Intel Xeon 6975P-C)."]}